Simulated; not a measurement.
{"material": "P-4m2 CdZnTe₂(001) [zincblende (100)] on P4/nmm BaHfN₂(001)", "family": "junctions of semiconductors and insulators", "design": {"substrate": "BaHfN2", "film": "CdZnTe2", "fit": 1}, "method": "One abrupt interface between two stoichiometric slabs in vacuum, at 0 K, with the film strained to the substrate. Indices are on the axes of each space group's standard setting. Each crystal was relaxed beforehand in r²SCAN+rVV10 in VASP. The learned potential PET-MAD ranked its faces and endings, and with D3 chose the arrangement, and but for magnetic metals and some other magnets set the film's thinning and inner displacements and each slab's far face, which DFT holds as they are. r²SCAN+rVV10 in our DFT code (PAW, 480 eV, dipole correction) relaxed up to 6 Å on each side of the interface, and the same atoms of each slab alone, for up to three pairs of endings. The values are those of the pair with the highest work of separation less the cost of its two cuts, which is the potential's less what the bare slabs gain in DFT. Band edges are those of the unstrained bulk crystals in HSE06, plus any spin–orbit shift from r²SCAN in VASP, lined up by the atoms' potentials in each slab's middle, and followed to the interface along any field there.", "check_against_measurements": {"summary": "The valence offsets were compared with published measurements on 103 pairs, whatever face was measured, and the conduction offsets on 40, many of them derived from measured gaps. They were 0.91 and 0.93 eV off (root mean square). Half of the valence offsets were within 0.38 eV, but 19 missed by over 1 eV, and the worst by 3.9 eV. Sorted afterwards, those with a face that is said to be made neutral by a partly filled plane, or with a warning of a field, did no better than predicting no change, and those with a gap of over 6 eV were about 1.2 eV off. The work and the dipole are unchecked. About a fifth of the library was added after this comparison: most of its magnets, ordered alloys and semimetals, every crystal of over 24 atoms, and those with Pr, Nd or a noble gas.", "properties": {"valence offset": {"bar": "missed, with a mean error in a change of 0.92 eV, against a bar of 0.35 and 1.76 for predicting no change", "least_change_taken_as_resolved": "0.95 eV"}, "conduction offset": {"bar": "missed, with a mean error in a change of 0.70 eV, against a bar of 0.35 and 1.42 for predicting no change", "least_change_taken_as_resolved": "0.95 eV"}}}, "warnings": ["Under this face, CdZnTe₂'s ordered cell has planes with unlike shares of Cd and Zn, where a random alloy's are alike. So its bare levels and the values belong to this ordering and ending, and needn't be the alloy's.", "CdZnTe₂ is a small ordered cell, which stands for a crystal whose mixed atoms are usually disordered. Its gap and band edges may differ from a random one's by a few tenths of an eV.", "Nothing tests how far the two crystals would react in time, or whether this interface could be grown. Other faces, endings or oxygen contents can give very different values."], "caution": "Some of these results are doubtful; see the notes after them.", "substrate": {"formula": "BaHfN2", "space_group": "P4/nmm", "lattice_lengths_A": [4.123, 4.123, 8.356], "face": "(001)", "cells_in_the_ending": 1, "outer_planes_before_relaxing": "BaN, Hf at 2.2 Å, N₂ at 2.9 Å", "on_the_relaxed_bare_face": "each element's outermost atom lies at a depth of 0.0 Å for Ba, 0.3 Å for N and 2.3 Å for Hf", "hse06_gap_eV": 2.14, "r2scan_rvv10_gap_without_spin_orbit_coupling_eV": 1.6, "spin_orbit_coupling_included": true, "bare_ionisation_energy_eV": 2.52, "bare_electron_affinity_eV": 0.37}, "film": {"formula": "CdZnTe2", "space_group": "P-4m2", "lattice_lengths_A": [4.431, 4.431, 6.381], "face": "(001)", "cells_in_the_ending": 2, "outer_planes_before_relaxing": "Zn, Te₂ at 1.5 Å", "on_the_relaxed_bare_face": "each element's outermost atom lies at a depth of 0.0 Å for Te, 0.0 Å for Zn and 1.7 Å for Cd", "note": "The lattice lengths are the unstrained crystal's, and the bare levels the strained film's.", "hse06_gap_eV": 1.53, "r2scan_rvv10_gap_without_spin_orbit_coupling_eV": 1.36, "spin_orbit_coupling_included": true, "bare_ionisation_energy_eV": 5.3, "bare_electron_affinity_eV": 3.77}, "fit": "4 cells of CdZnTe₂(001) on 5 of BaHfN₂(001), with [010] along [120], in 85.0 Å² and 184 atoms; the film is strained by +4.0% and +4.0% in the plane and −5.1% along its normal", "values": {"valence_offset_eV": -0.07, "conduction_offset_eV": -0.68, "work_of_separation_J_per_m2": 0.91, "shortest_distance_across_A": 1.91, "interface_dipole_eV": 2.72, "alignment": "between types I and II, as the two valence edges are nearly level"}, "standard_errors": {}, "definitions": {"valence_offset_eV": "The film's valence edge less the substrate's.", "conduction_offset_eV": "The film's conduction edge less the substrate's.", "work_of_separation_J_per_m2": "The energy to part the interface into two relaxed slabs, with the film still strained.", "shortest_distance_across_A": "The shortest distance between an atom of the substrate and one of the film.", "interface_dipole_eV": "How far joining raises the film's levels against the substrate's, from where a common vacuum level puts them."}, "search": ["the learned potential PET-MAD, with D3's dispersion, relaxed 32 placings, and has a work of separation of 0.91 J/m² for this one", "BaHfN₂ ends, before relaxing and in one cell of its face, in BaN, Hf at 2.2 Å, N₂ at 2.9 Å", "CdZnTe₂(001) is made neutral by a partly filled outer plane, and ends, before relaxing and in 2 cells of its face, in Zn, Te₂ at 1.5 Å", "CdZnTe₂'s indices are on its ordered cell's axes, and its (001) is the (100) face of its parent zincblende"], "other_endings": [], "bonding": "shortest distance across 1.91 Å (Zn–N, the film's atom first); contacts within 1.17 times their covalent radii and 0.7 Å of both atoms' shortest: Zn–N 2.4 per nm² at 1.91 Å, Te–Ba 7.1 per nm² at 3.34–3.62 Å", "structure": {"cell_A": [[4.123, 8.246, 0.0], [-8.246, 4.123, 0.0], [0.0, 0.0, 60.48]], "symbols": "Ba N Hf N N Hf N Ba Ba N Hf N N Hf N Ba Ba N Hf N N Hf N Ba Ba N Hf N N Hf N Ba Ba N Hf N N Hf N Ba Ba N Hf N N Hf N Ba Ba N Hf N N Hf N Ba Ba N Hf N N Hf N Ba Ba N Hf N N Hf N Ba Ba N Hf N N Hf N Ba Ba N Hf N N Hf N Ba Ba N Hf N N Hf N Ba Ba N Hf N N Hf N Ba Ba N Hf N N Hf N Ba Ba N Hf N N Hf N Ba Zn Te Te Cd Cd Te Te Zn Zn Te Te Cd Cd Te Te Zn Zn Te Te Cd Cd Te Te Zn Zn Te Te Cd Cd Te Te Zn Zn Te Te Cd Cd Te Te Zn Zn Te Te Cd Cd Te Te Zn Zn Te Te Cd Cd Te Te Zn Zn Te Te Cd Cd Te Te Zn", "substrate_atoms": 120, "positions_from_the_learned_potential_A": [[-4.12, 6.18, 6.61], [-2.07, 4.12, 6.96], [-2.06, 4.12, 8.93], [-4.12, 4.12, 9.65], [-2.06, 6.18, 9.65], [-4.12, 6.18, 10.36], [-4.12, 6.18, 12.34], [-2.06, 4.12, 12.56], [-4.12, 6.18, 15.09], [-2.06, 4.12, 15.3], [-2.06, 4.12, 17.28], [-4.12, 4.12, 18.0], [-2.06, 6.18, 18.0], [-4.12, 6.18, 18.71], [-4.12, 6.18, 20.69], [-2.06, 4.12, 20.91], [-4.12, 6.18, 23.44], [-2.06, 4.12, 23.66], [-2.06, 4.14, 25.63], [-4.13, 4.16, 26.34], [-2.09, 6.2, 26.36], [-4.1, 6.16, 27.17], [-4.13, 6.14, 29.19], [-1.72, 3.96, 29.65], [-4.12, 10.3, 6.61], [-2.07, 8.24, 6.96], [-2.06, 8.24, 8.93], [-4.12, 8.24, 9.65], [-2.06, 10.3, 9.65], [-4.12, 10.31, 10.36], [-4.12, 10.31, 12.34], [-2.06, 8.25, 12.56], [-4.12, 10.31, 15.09], [-2.06, 8.25, 15.3], [-2.06, 8.25, 17.28], [-4.12, 8.25, 18.0], [-2.06, 10.31, 18.0], [-4.12, 10.31, 18.71], [-4.12, 10.31, 20.69], [-2.06, 8.25, 20.91], [-4.12, 10.31, 23.44], [-2.06, 8.25, 23.66], [-2.08, 8.26, 25.65], [-4.12, 8.25, 26.51], [-2.1, 10.32, 26.38], [-4.14, 10.34, 27.16], [-4.11, 10.38, 29.18], [-1.94, 8.31, 29.26], [0.0, 2.06, 6.61], [-6.19, 4.12, 6.96], [-6.18, 4.12, 8.93], [-4.12, 12.37, 9.65], [-6.18, 6.18, 9.65], [0.0, 2.06, 10.36], [-0.0, 2.06, 12.34], [-6.18, 4.12, 12.56], [-0.0, 2.06, 15.09], [-6.18, 4.12, 15.3], [-6.18, 4.12, 17.28], [0.0, 0.0, 18.0], [-6.18, 6.18, 18.0], [-0.0, 2.06, 18.71], [-0.0, 2.06, 20.69], [-6.18, 4.12, 20.91], [-0.0, 2.06, 23.44], [-6.18, 4.12, 23.66], [-6.18, 4.13, 25.65], [-4.12, 12.35, 26.33], [-6.14, 6.18, 26.39], [-0.01, 2.05, 27.0], [-0.02, 2.19, 28.92], [-6.16, 4.12, 29.47], [0.0, 6.18, 6.61], [2.05, 4.12, 6.96], [-6.18, 8.24, 8.93], [0.0, 4.12, 9.65], [2.06, 6.18, 9.65], [0.0, 6.18, 10.36], [0.0, 6.18, 12.34], [2.06, 4.12, 12.56], [0.0, 6.18, 15.09], [2.06, 4.12, 15.3], [2.06, 4.12, 17.28], [-0.0, 4.12, 18.0], [2.06, 6.18, 18.0], [0.0, 6.18, 18.71], [0.0, 6.18, 20.69], [2.06, 4.12, 20.91], [0.0, 6.18, 23.44], [2.06, 4.12, 23.66], [-6.16, 8.24, 25.65], [0.02, 4.13, 26.27], [2.1, 6.18, 26.35], [0.0, 6.19, 27.02], [0.01, 6.19, 28.95], [1.93, 4.07, 29.28], [0.0, 10.3, 6.61], [2.05, 8.24, 6.96], [2.06, 8.24, 8.93], [0.0, 8.24, 9.65], [-2.06, 2.06, 9.65], [0.0, 10.31, 10.36], [-4.12, 2.06, 12.34], [2.06, 8.25, 12.56], [-4.12, 2.06, 15.09], [2.06, 8.25, 15.3], [2.06, 8.25, 17.28], [-0.0, 8.25, 18.0], [-2.06, 2.06, 18.0], [-4.12, 2.06, 18.71], [-4.12, 2.06, 20.69], [2.06, 8.25, 20.91], [-4.12, 2.06, 23.44], [2.06, 8.25, 23.66], [2.06, 8.24, 25.63], [-0.02, 8.25, 26.28], [-2.06, 2.07, 26.25], [-4.11, 2.08, 27.0], [0.02, 10.21, 28.93], [1.72, 8.39, 29.62], [-1.02, 9.31, 53.84], [1.17, 8.21, 53.87], [-1.15, 4.23, 53.86], [-6.17, 4.16, 52.16], [-2.05, 2.09, 52.17], [0.01, 1.06, 50.51], [-4.11, 3.12, 50.51], [-1.02, 9.31, 49.13], [3.11, 7.24, 49.13], [1.05, 8.27, 47.74], [-1.02, 4.15, 47.74], [-6.17, 4.15, 46.1], [-2.05, 2.09, 46.1], [0.01, 1.06, 44.46], [-4.11, 3.12, 44.46], [-1.02, 9.31, 43.07], [3.11, 7.24, 43.07], [1.05, 8.27, 41.69], [-1.02, 4.15, 41.69], [-6.17, 4.15, 40.05], [-2.05, 2.09, 40.05], [0.01, 1.06, 38.41], [-4.11, 3.12, 38.41], [-1.02, 9.31, 37.02], [3.11, 7.24, 37.02], [1.05, 8.33, 35.58], [-1.02, 4.09, 35.58], [-6.19, 4.16, 34.02], [-2.05, 2.09, 33.83], [-0.02, 0.71, 32.21], [-4.1, 3.47, 32.23], [-4.48, 10.59, 31.05], [1.04, 3.12, 53.84], [-5.01, 6.15, 53.87], [-3.22, 10.41, 53.86], [0.02, 6.22, 52.16], [-4.11, 8.28, 52.17], [-2.05, 7.25, 50.51], [2.08, 5.18, 50.51], [1.05, 3.12, 49.13], [-3.08, 5.18, 49.13], [-5.14, 6.21, 47.74], [-3.08, 10.34, 47.74], [0.01, 6.21, 46.1], [-4.11, 8.27, 46.1], [-2.05, 7.24, 44.46], [2.08, 5.18, 44.46], [1.05, 3.12, 43.07], [-3.08, 5.18, 43.07], [-5.14, 6.21, 41.69], [-3.08, 10.34, 41.69], [0.01, 6.21, 40.05], [-4.11, 8.27, 40.05], [-2.05, 7.24, 38.41], [2.08, 5.18, 38.41], [1.05, 3.12, 37.02], [-3.08, 5.18, 37.02], [-5.16, 6.19, 35.67], [-3.05, 10.36, 35.67], [0.03, 6.2, 34.04], [-4.09, 8.27, 34.14], [-2.04, 7.34, 32.43], [2.09, 5.06, 32.44], [-3.75, 5.94, 31.06]], "relaxed_positions_A": [[-4.12, 6.18, 6.61], [-2.07, 4.12, 6.96], [-2.06, 4.12, 8.93], [-4.12, 4.12, 9.65], [-2.06, 6.18, 9.65], [-4.12, 6.18, 10.36], [-4.12, 6.18, 12.34], [-2.06, 4.12, 12.56], [-4.12, 6.18, 15.09], [-2.06, 4.12, 15.3], [-2.06, 4.12, 17.28], [-4.12, 4.12, 18.0], [-2.06, 6.18, 18.0], [-4.12, 6.18, 18.71], [-4.12, 6.18, 20.69], [-2.06, 4.12, 20.91], [-4.12, 6.18, 23.44], [-2.06, 4.12, 23.66], [-2.06, 4.13, 25.63], [-4.13, 4.15, 26.34], [-2.1, 6.2, 26.36], [-4.1, 6.16, 27.15], [-4.14, 6.14, 29.18], [-1.75, 3.96, 29.54], [-4.12, 10.3, 6.61], [-2.07, 8.24, 6.96], [-2.06, 8.24, 8.93], [-4.12, 8.24, 9.65], [-2.06, 10.3, 9.65], [-4.12, 10.31, 10.36], [-4.12, 10.31, 12.34], [-2.06, 8.25, 12.56], [-4.12, 10.31, 15.09], [-2.06, 8.25, 15.3], [-2.06, 8.25, 17.28], [-4.12, 8.25, 18.0], [-2.06, 10.31, 18.0], [-4.12, 10.31, 18.71], [-4.12, 10.31, 20.69], [-2.06, 8.25, 20.91], [-4.12, 10.31, 23.44], [-2.06, 8.25, 23.66], [-2.08, 8.25, 25.64], [-4.12, 8.25, 26.5], [-2.1, 10.31, 26.37], [-4.14, 10.34, 27.15], [-4.1, 10.36, 29.18], [-1.94, 8.29, 29.23], [0.0, 2.06, 6.61], [-6.19, 4.12, 6.96], [-6.18, 4.12, 8.93], [-4.12, 12.37, 9.65], [-6.18, 6.18, 9.65], [0.0, 2.06, 10.36], [0.0, 2.06, 12.34], [-6.18, 4.12, 12.56], [0.0, 2.06, 15.09], [-6.18, 4.12, 15.3], [-6.18, 4.12, 17.28], [0.0, 0.0, 18.0], [-6.18, 6.18, 18.0], [0.0, 2.06, 18.71], [0.0, 2.06, 20.69], [-6.18, 4.12, 20.91], [0.0, 2.06, 23.44], [-6.18, 4.12, 23.66], [-6.18, 4.12, 25.64], [-4.12, 12.34, 26.33], [-6.14, 6.18, 26.37], [-0.01, 2.05, 26.99], [-0.02, 2.15, 28.91], [-6.17, 4.12, 29.43], [0.0, 6.18, 6.61], [2.05, 4.12, 6.96], [-6.18, 8.24, 8.93], [0.0, 4.12, 9.65], [2.06, 6.18, 9.65], [0.0, 6.18, 10.36], [0.0, 6.18, 12.34], [2.06, 4.12, 12.56], [0.0, 6.18, 15.09], [2.06, 4.12, 15.3], [2.06, 4.12, 17.28], [0.0, 4.12, 18.0], [2.06, 6.18, 18.0], [0.0, 6.18, 18.71], [0.0, 6.18, 20.69], [2.06, 4.12, 20.91], [0.0, 6.18, 23.44], [2.06, 4.12, 23.66], [-6.16, 8.24, 25.64], [0.02, 4.13, 26.28], [2.1, 6.17, 26.36], [0.0, 6.19, 27.01], [0.0, 6.19, 28.95], [1.94, 4.08, 29.24], [0.0, 10.3, 6.61], [2.05, 8.24, 6.96], [2.06, 8.24, 8.93], [0.0, 8.24, 9.65], [-2.06, 2.06, 9.65], [0.0, 10.31, 10.36], [-4.12, 2.06, 12.34], [2.06, 8.25, 12.56], [-4.12, 2.06, 15.09], [2.06, 8.25, 15.3], [2.06, 8.25, 17.28], [0.0, 8.25, 18.0], [-2.06, 2.06, 18.0], [-4.12, 2.06, 18.71], [-4.12, 2.06, 20.69], [2.06, 8.25, 20.91], [-4.12, 2.06, 23.44], [2.06, 8.25, 23.66], [2.06, 8.24, 25.63], [-0.02, 8.24, 26.28], [-2.06, 2.06, 26.25], [-4.11, 2.08, 26.99], [0.02, 10.23, 28.91], [1.74, 8.41, 29.55], [-1.03, 9.3, 53.84], [1.17, 8.2, 53.86], [-1.16, 4.22, 53.86], [-6.17, 4.15, 52.16], [-2.05, 2.08, 52.17], [0.01, 1.05, 50.51], [-4.11, 3.11, 50.51], [-1.02, 9.3, 49.13], [3.1, 7.23, 49.13], [1.04, 8.26, 47.74], [-1.02, 4.14, 47.74], [-6.17, 4.14, 46.1], [-2.05, 2.08, 46.1], [0.01, 1.05, 44.46], [-4.11, 3.11, 44.46], [-1.02, 9.3, 43.07], [3.1, 7.23, 43.07], [1.04, 8.26, 41.69], [-1.02, 4.14, 41.69], [-6.17, 4.14, 40.05], [-2.05, 2.08, 40.05], [0.01, 1.05, 38.41], [-4.11, 3.11, 38.41], [-1.02, 9.3, 37.02], [3.1, 7.23, 37.02], [1.04, 8.32, 35.58], [-1.02, 4.09, 35.58], [-6.18, 4.15, 34.02], [-2.05, 2.08, 33.82], [-0.02, 0.7, 32.24], [-4.09, 3.46, 32.25], [-4.5, 10.59, 31.04], [1.03, 3.11, 53.84], [-5.02, 6.14, 53.86], [-3.22, 10.4, 53.86], [0.01, 6.21, 52.16], [-4.11, 8.26, 52.17], [-2.05, 7.24, 50.51], [2.07, 5.17, 50.51], [1.04, 3.11, 49.13], [-3.08, 5.17, 49.13], [-5.14, 6.2, 47.74], [-3.08, 10.33, 47.74], [0.01, 6.2, 46.1], [-4.11, 8.26, 46.1], [-2.05, 7.23, 44.46], [2.07, 5.17, 44.46], [1.04, 3.11, 43.07], [-3.08, 5.17, 43.07], [-5.14, 6.2, 41.69], [-3.08, 10.33, 41.69], [0.01, 6.2, 40.05], [-4.11, 8.26, 40.05], [-2.05, 7.23, 38.41], [2.07, 5.17, 38.41], [1.04, 3.11, 37.02], [-3.08, 5.17, 37.02], [-5.17, 6.18, 35.68], [-3.06, 10.35, 35.68], [0.01, 6.2, 34.03], [-4.11, 8.27, 34.14], [-2.05, 7.37, 32.44], [2.07, 5.03, 32.44], [-3.73, 5.92, 31.04]], "largest_force_eV_per_A": 0.043}, "notes_on_the_results": {"warnings": ["CdZnTe₂'s bare levels, and so the dipole, are those of its partly filled plane, and may be far from a real surface's. So may the line-up, where the crystals hardly bond.", "Alone, the slab of CdZnTe₂ has rearranged, moving an atom of Zn by 1.3 Å. Its bare levels are that slab's, and the work is measured against it."]}, "run_times": ["structure search with the learned potential PET-MAD and D3 (184 atoms): 381 s on 16 vCPUs (AMD EPYC).", "r²SCAN+rVV10 potentials and edges of a bulk crystal in our DFT code, 2 runs (4 to 8 atoms): 5 to 6 s each on 16 vCPUs (AMD EPYC).", "HSE06 band edges of a bulk crystal in our DFT code, 2 runs (4 to 8 atoms): 8 s each on 16 vCPUs (AMD EPYC, Intel Xeon).", "r²SCAN+rVV10 relaxation of a slab in our DFT code, 3 runs (64 to 184 atoms): 80 to 1,624 s each on 16 vCPUs (Intel Xeon).", "r²SCAN+rVV10 single point of a slab in our DFT code, 3 runs (64 to 184 atoms): 48 to 467 s each on 16 vCPUs (Intel Xeon)."]}